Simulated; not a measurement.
{"material": "P-31m CaSb₂O₆(11-20) on I4₁/amd ScVO₄(110)", "family": "junctions of semiconductors and insulators", "design": {"substrate": "ScVO4", "film": "CaSb2O6", "fit": 1}, "method": "One abrupt interface between two stoichiometric slabs in vacuum, at 0 K, with the film strained to the substrate. Indices are on the axes of each space group's standard setting. Each crystal was relaxed beforehand in r²SCAN+rVV10 in VASP. The learned potential PET-MAD ranked its faces and endings, and with D3 chose the arrangement, and but for magnetic metals and some other magnets set the film's thinning and inner displacements and each slab's far face, which DFT holds as they are. r²SCAN+rVV10 in our DFT code (PAW, 480 eV, dipole correction) relaxed up to 6 Å on each side of the interface, and the same atoms of each slab alone, for up to three pairs of endings. The values are those of the pair with the highest work of separation less the cost of its two cuts, which is the potential's less what the bare slabs gain in DFT. Band edges are those of the unstrained bulk crystals in HSE06, plus any spin–orbit shift from r²SCAN in VASP, lined up by the atoms' potentials in each slab's middle, and followed to the interface along any field there.", "check_against_measurements": {"summary": "The valence offsets were compared with published measurements on 103 pairs, whatever face was measured, and the conduction offsets on 40, many of them derived from measured gaps. They were 0.91 and 0.93 eV off (root mean square). Half of the valence offsets were within 0.38 eV, but 19 missed by over 1 eV, and the worst by 3.9 eV. Sorted afterwards, those with a face that is said to be made neutral by a partly filled plane, or with a warning of a field, did no better than predicting no change, and those with a gap of over 6 eV were about 1.2 eV off. The work and the dipole are unchecked. About a fifth of the library was added after this comparison: most of its magnets, ordered alloys and semimetals, every crystal of over 24 atoms, and those with Pr, Nd or a noble gas.", "properties": {"valence offset": {"bar": "missed, with a mean error in a change of 0.92 eV, against a bar of 0.35 and 1.76 for predicting no change", "least_change_taken_as_resolved": "0.95 eV"}, "conduction offset": {"bar": "missed, with a mean error in a change of 0.70 eV, against a bar of 0.35 and 1.42 for predicting no change", "least_change_taken_as_resolved": "0.95 eV"}}}, "warnings": ["Nothing tests how far the two crystals would react in time, or whether this interface could be grown. Other faces, endings or oxygen contents can give very different values."], "caution": "Some of these results are doubtful; see the notes after them.", "substrate": {"formula": "ScVO4", "space_group": "I4_1/amd", "lattice_lengths_A": [6.775, 6.775, 6.118], "face": "(110)", "cells_in_the_ending": 1, "outer_planes_before_relaxing": "O₂, ScV at 0.9 Å, O₂ at 1.9 Å, O₂ at 2.4 Å", "on_the_relaxed_bare_face": "each element's outermost atom lies at a depth of 0.0 Å for O, 0.9 Å for V and 1.1 Å for Sc", "hse06_gap_eV": 4.14, "r2scan_rvv10_gap_without_spin_orbit_coupling_eV": 2.99, "spin_orbit_coupling_included": false, "bare_ionisation_energy_eV": 8.87, "bare_electron_affinity_eV": 4.73}, "film": {"formula": "CaSb2O6", "space_group": "P-31m", "lattice_lengths_A": [5.253, 5.253, 4.989], "face": "(11-20)", "cells_in_the_ending": 1, "outer_planes_before_relaxing": "O₃, CaSb₂ at 1.0 Å, O₃ at 1.8 Å, O₃ at 2.7 Å", "on_the_relaxed_bare_face": "each element's outermost atom lies at a depth of 0.0 Å for O, 0.9 Å for Ca and 1.0 Å for Sb", "note": "The lattice lengths are the unstrained crystal's, and the bare levels the strained film's.", "hse06_gap_eV": 4.8, "r2scan_rvv10_gap_without_spin_orbit_coupling_eV": 3.64, "spin_orbit_coupling_included": true, "bare_ionisation_energy_eV": 9.13, "bare_electron_affinity_eV": 4.33}, "fit": "2 cells of CaSb₂O₆(11-20) on 3 of ScVO₄(110), with [0001] along [1-10], in 87.9 Å² and 270 atoms; the film is strained by +0.9% and −4.0% in the plane and +0.6% along its normal", "values": {"valence_offset_eV": -0.36, "conduction_offset_eV": 0.31, "work_of_separation_J_per_m2": 1.79, "shortest_distance_across_A": 1.85, "interface_dipole_eV": -0.09, "alignment": "straddling (type I), with the lower conduction edge in ScVO₄ and the higher valence edge in ScVO₄"}, "standard_errors": {}, "definitions": {"valence_offset_eV": "The film's valence edge less the substrate's.", "conduction_offset_eV": "The film's conduction edge less the substrate's.", "work_of_separation_J_per_m2": "The energy to part the interface into two relaxed slabs, with the film still strained.", "shortest_distance_across_A": "The shortest distance between an atom of the substrate and one of the film.", "interface_dipole_eV": "How far joining raises the film's levels against the substrate's, from where a common vacuum level puts them."}, "search": ["the learned potential PET-MAD, with D3's dispersion, relaxed 32 placings, and has a work of separation of 1.73 J/m² for this one", "ScVO₄ ends, before relaxing and in one cell of its face, in O₂, ScV at 0.9 Å, O₂ at 1.9 Å, O₂ at 2.4 Å", "CaSb₂O₆ ends, before relaxing and in one cell of its face, in O₃, CaSb₂ at 1.0 Å, O₃ at 1.8 Å, O₃ at 2.7 Å"], "other_endings": [], "bonding": "shortest distance across 1.85 Å (O–V, the film's atom first); contacts within 1.17 times their covalent radii and 0.7 Å of both atoms' shortest: O–V 3.4 per nm² at 1.85–2.06 Å, Sb–O 4.5 per nm² at 1.93–2.08 Å, O–Sc 3.4 per nm² at 2.02–2.20 Å, Ca–O 2.3 per nm² at 2.20–2.32 Å", "structure": {"cell_A": [[-8.075, 5.156, 0.0], [-0.901, -10.312, 0.0], [0.0, 0.0, 50.4]], "symbols": "O O Sc V O O O O Sc V O O O O Sc V O O O O Sc V O O O O Sc V O O O O Sc V O O O O Sc V O O O O Sc V O O O O Sc V O O O O Sc V O O O O Sc V O O O O Sc V O O O O Sc V O O O O Sc V O O O O Sc V O O O O Sc V O O O O Sc V O O O O Sc V O O O O Sc V O O O O Sc V O O O O Sc V O O O O Sc V O O O O Sc V O O O O Sc V O O O O O Ca Sb Sb O O O O O O Ca Sb Sb O O O O O O Ca Sb Sb O O O O O O Ca Sb Sb O O O O O O Ca Sb Sb O O O O O O Ca Sb Sb O O O O O O Ca Sb Sb O O O O O O Ca Sb Sb O O O O O O Ca Sb Sb O O O O O O Ca Sb Sb O O O O O O Ca Sb Sb O O O O O O Ca Sb Sb O O O O O O Ca Sb Sb O O O O O O Ca Sb Sb O O O", "substrate_atoms": 144, "positions_from_the_learned_potential_A": [[-7.02, 1.1, 6.66], [-4.33, -1.09, 6.66], [-8.52, 0.01, 7.75], [-4.48, -2.57, 7.5], [-8.3, 2.28, 8.46], [-3.08, -2.28, 8.48], [-1.9, -4.73, 9.12], [-1.39, -0.42, 9.12], [-1.64, -2.58, 9.96], [-5.68, 0.0, 10.02], [-3.49, -3.76, 10.95], [-7.88, 3.75, 10.94], [-2.66, -1.42, 11.48], [-0.63, -3.74, 11.48], [-6.88, 2.58, 12.4], [-0.45, -5.16, 12.4], [-4.21, -0.42, 13.33], [-7.16, 0.42, 13.33], [-0.28, -2.15, 13.87], [-3.01, -3.0, 13.87], [-5.68, 0.0, 14.8], [-1.65, -2.58, 14.8], [-1.84, -1.16, 15.73], [-1.45, -4.0, 15.73], [-6.69, 1.16, 16.27], [-4.68, -1.16, 16.27], [-2.84, -0.0, 17.2], [-6.88, 2.58, 17.2], [-8.25, 2.15, 18.12], [-3.12, -2.15, 18.12], [-1.92, -4.73, 18.67], [-1.37, -0.42, 18.67], [-1.65, -2.58, 19.59], [-5.68, 0.0, 19.59], [-3.49, -3.76, 20.54], [-7.86, 3.74, 20.51], [-2.64, -1.47, 21.12], [-0.63, -3.79, 20.99], [-4.47, -2.48, 22.01], [-0.48, -5.13, 22.0], [-4.24, -0.37, 22.8], [-7.22, 0.48, 23.0], [-0.47, -2.3, 23.23], [-2.92, -2.67, 23.71], [-3.26, -4.7, 24.3], [-1.43, -2.44, 24.57], [-8.01, 3.7, 25.44], [-1.31, -4.06, 25.22], [-2.23, -9.21, 6.66], [-6.72, 4.06, 6.66], [-2.84, 0.01, 7.75], [-6.88, 2.58, 7.5], [-3.51, -8.03, 8.46], [-5.47, 2.88, 8.48], [-4.29, 0.42, 9.12], [-4.68, -5.57, 9.12], [-4.94, -7.73, 9.96], [-8.97, -5.16, 10.02], [-5.88, 1.4, 10.95], [-3.09, -6.56, 10.94], [-5.95, -6.58, 11.48], [-3.03, 1.42, 11.48], [-2.1, -7.73, 12.4], [-2.84, 0.0, 12.4], [-7.5, -5.58, 13.33], [-1.47, 0.42, 13.33], [-3.57, -7.31, 13.87], [-5.41, 2.15, 13.87], [-0.0, 0.0, 14.8], [-4.04, 2.58, 14.8], [-5.13, -6.32, 15.73], [-3.85, 1.16, 15.73], [-1.9, -9.15, 16.27], [-7.07, 4.0, 16.27], [-6.13, -5.16, 17.2], [-2.1, -7.73, 17.2], [-3.46, -8.16, 18.12], [-5.51, 3.0, 18.12], [-4.32, 0.42, 18.67], [-4.66, -5.58, 18.67], [-4.04, 2.58, 19.59], [-0.0, 0.0, 19.59], [-5.84, 1.41, 20.55], [-3.11, -6.6, 20.48], [-5.86, -6.57, 21.13], [-2.92, 1.25, 20.84], [-6.8, 2.59, 22.04], [-2.8, 0.01, 21.95], [-7.49, -5.59, 22.88], [-1.41, 0.34, 22.9], [-3.83, -7.83, 23.07], [-5.43, 2.25, 23.62], [-5.58, 0.17, 24.29], [-4.79, -7.72, 24.44], [-3.68, -6.48, 25.06], [-3.74, 1.02, 25.25], [-4.63, -4.05, 6.66], [-1.94, -6.25, 6.66], [-6.13, -5.15, 7.75], [-2.09, -7.73, 7.5], [-5.9, -2.87, 8.46], [-0.69, -7.44, 8.48], [-7.59, -4.73, 9.12], [-7.07, -0.42, 9.12], [-7.33, -2.58, 9.96], [-3.29, -5.16, 10.02], [-1.09, -8.91, 10.95], [-5.48, -1.4, 10.94], [-8.34, -1.42, 11.48], [-6.32, -3.74, 11.48], [-4.49, -2.58, 12.4], [-6.13, -5.16, 12.4], [-1.82, -5.58, 13.33], [-4.77, -4.73, 13.33], [-5.96, -2.15, 13.87], [-8.7, -3.0, 13.87], [-3.29, -5.16, 14.8], [-7.33, -2.58, 14.8], [-7.52, -1.16, 15.73], [-7.14, -4.0, 15.73], [-4.3, -4.0, 16.27], [-2.29, -6.32, 16.27], [-8.53, -0.0, 17.2], [-4.49, -2.58, 17.2], [-5.86, -3.0, 18.12], [-0.73, -7.31, 18.12], [-7.61, -4.73, 18.67], [-7.05, -0.42, 18.67], [-7.33, -2.58, 19.59], [-3.29, -5.16, 19.59], [-1.05, -8.88, 20.52], [-5.48, -1.44, 20.47], [-8.32, -1.39, 21.09], [-6.34, -3.8, 21.0], [-2.07, -7.7, 21.95], [-6.11, -5.13, 22.0], [-1.92, -5.55, 22.84], [-4.77, -4.53, 22.94], [-6.22, -2.03, 23.19], [-8.73, -2.81, 23.53], [-8.88, -4.83, 24.29], [-7.31, -2.37, 24.43], [-5.51, -1.48, 25.45], [-7.12, -3.89, 25.12], [-5.96, -2.78, 43.74], [-3.74, -8.21, 43.74], [-4.54, -0.25, 43.53], [-3.88, -6.12, 42.81], [-2.93, 0.55, 42.73], [-4.59, -2.05, 42.73], [-2.73, -1.41, 42.22], [-2.05, -9.38, 41.8], [-4.19, -3.83, 41.8], [-3.6, 1.12, 40.97], [-5.39, -1.68, 40.97], [-2.88, -6.76, 40.8], [-5.64, 0.45, 40.1], [-5.18, -3.47, 40.1], [-2.79, -8.63, 40.1], [-1.06, -7.92, 39.42], [-3.55, -2.9, 39.11], [-1.72, -0.04, 39.11], [-6.01, -2.74, 38.43], [-3.79, -8.18, 38.43], [-4.46, -0.31, 38.15], [-4.0, -6.04, 37.46], [-2.73, 0.4, 37.45], [-4.37, -2.17, 37.45], [-2.64, -1.47, 36.76], [-1.98, -9.34, 36.48], [-4.21, -3.91, 36.48], [-3.54, 1.12, 35.79], [-5.36, -1.73, 35.78], [-2.89, -6.75, 35.5], [-5.57, 0.4, 34.81], [-5.2, -3.47, 34.81], [-2.8, -8.62, 34.81], [-1.08, -7.91, 34.12], [-3.55, -2.89, 33.84], [-1.74, -0.04, 33.84], [-6.01, -2.74, 33.14], [-3.79, -8.18, 33.14], [-4.46, -0.31, 32.86], [-4.0, -6.04, 32.17], [-2.73, 0.4, 32.17], [-4.37, -2.17, 32.17], [-2.64, -1.47, 31.47], [-1.99, -9.32, 31.21], [-4.2, -3.9, 31.21], [-3.55, 1.11, 30.49], [-5.37, -1.72, 30.5], [-2.91, -6.72, 30.16], [-5.53, 0.4, 29.47], [-5.19, -3.45, 29.54], [-2.81, -8.63, 29.53], [-1.06, -7.92, 28.95], [-3.53, -2.92, 28.54], [-1.61, -0.03, 28.54], [-5.97, -2.78, 27.86], [-3.73, -8.22, 27.81], [-4.21, -0.39, 27.61], [-8.06, -3.48, 27.2], [-2.56, 0.39, 26.81], [-4.35, -2.23, 26.8], [-2.54, -1.48, 26.02], [-1.88, -9.31, 25.89], [-4.07, -3.95, 25.99], [-1.93, -5.36, 43.74], [-7.78, -5.63, 43.74], [-0.51, -2.83, 43.53], [-7.92, -3.54, 42.81], [-6.96, 3.13, 42.73], [-0.55, -4.63, 42.73], [-6.77, 1.17, 42.22], [-6.08, -6.8, 41.8], [-8.23, -1.25, 41.8], [-7.64, 3.7, 40.97], [-1.36, -4.26, 40.97], [-6.92, -4.18, 40.8], [-1.6, -2.13, 40.1], [-1.15, -6.05, 40.1], [-6.83, -6.05, 40.1], [-5.1, -5.34, 39.42], [-7.59, -0.32, 39.11], [-5.76, 2.54, 39.11], [-1.98, -5.32, 38.43], [-7.83, -5.6, 38.43], [-0.42, -2.88, 38.15], [-8.04, -3.47, 37.46], [-6.76, 2.98, 37.45], [-8.41, 0.4, 37.45], [-6.68, 1.11, 36.76], [-6.02, -6.76, 36.48], [-8.24, -1.33, 36.48], [-7.58, 3.7, 35.79], [-1.32, -4.31, 35.78], [-6.92, -4.17, 35.5], [-1.53, -2.18, 34.81], [-1.16, -6.04, 34.81], [-6.84, -6.04, 34.81], [-5.11, -5.33, 34.12], [-7.59, -0.32, 33.84], [-5.77, 2.54, 33.84], [-1.98, -5.32, 33.14], [-7.83, -5.6, 33.14], [-0.42, -2.88, 32.86], [-8.04, -3.47, 32.17], [-6.76, 2.98, 32.17], [-8.41, 0.4, 32.17], [-6.68, 1.11, 31.47], [-6.03, -6.77, 31.2], [-8.25, -1.32, 31.19], [-7.6, 3.69, 30.5], [-1.31, -4.3, 30.46], [-6.95, -4.17, 30.19], [-1.52, -2.18, 29.48], [-1.14, -6.03, 29.51], [-6.86, -6.07, 29.53], [-5.1, -5.34, 28.97], [-7.53, -0.43, 28.5], [-5.74, 2.53, 28.53], [-1.88, -5.43, 27.73], [-7.78, -5.63, 27.83], [-8.34, 2.12, 27.62], [-4.09, -6.02, 27.17], [-6.71, 2.98, 26.78], [-8.3, 0.3, 26.8], [-6.66, 1.08, 25.99], [-5.95, -6.85, 25.93], [-8.13, -1.36, 25.76]], "relaxed_positions_A": [[-7.02, 1.1, 6.66], [-4.33, -1.09, 6.66], [-8.52, 0.01, 7.75], [-4.48, -2.57, 7.5], [-8.3, 2.28, 8.46], [-3.08, -2.28, 8.48], [-1.9, -4.73, 9.12], [-1.39, -0.42, 9.12], [-1.64, -2.58, 9.96], [-5.68, 0.0, 10.02], [-3.49, -3.76, 10.95], [-7.88, 3.75, 10.94], [-2.66, -1.42, 11.48], [-0.63, -3.74, 11.48], [-6.88, 2.58, 12.4], [-0.45, -5.16, 12.4], [-4.21, -0.42, 13.33], [-7.16, 0.42, 13.33], [-0.28, -2.15, 13.87], [-3.01, -3.0, 13.87], [-5.68, 0.0, 14.8], [-1.65, -2.58, 14.8], [-1.84, -1.16, 15.73], [-1.45, -4.0, 15.73], [-6.69, 1.16, 16.27], [-4.68, -1.16, 16.27], [-2.84, 0.0, 17.2], [-6.88, 2.58, 17.2], [-8.25, 2.15, 18.12], [-3.12, -2.15, 18.12], [-1.92, -4.73, 18.67], [-1.37, -0.42, 18.67], [-1.65, -2.58, 19.59], [-5.68, 0.0, 19.59], [-3.49, -3.75, 20.54], [-7.86, 3.74, 20.5], [-2.64, -1.47, 21.11], [-0.62, -3.79, 20.99], [-4.47, -2.48, 22.01], [-0.48, -5.14, 22.0], [-4.25, -0.39, 22.8], [-7.22, 0.48, 23.0], [-0.48, -2.3, 23.22], [-2.94, -2.69, 23.69], [-3.26, -4.71, 24.3], [-1.44, -2.44, 24.56], [-7.98, 3.7, 25.42], [-1.31, -4.06, 25.21], [-2.23, -9.21, 6.66], [-6.72, 4.06, 6.66], [-2.84, 0.01, 7.75], [-6.88, 2.58, 7.5], [-3.51, -8.03, 8.46], [-5.47, 2.88, 8.48], [-4.29, 0.42, 9.12], [-4.68, -5.57, 9.12], [-4.94, -7.73, 9.96], [-8.97, -5.16, 10.02], [-5.88, 1.4, 10.95], [-3.09, -6.56, 10.94], [-5.95, -6.58, 11.48], [-3.03, 1.42, 11.48], [-2.1, -7.73, 12.4], [-2.84, 0.0, 12.4], [-7.5, -5.58, 13.33], [-1.47, 0.42, 13.33], [-3.57, -7.31, 13.87], [-5.41, 2.15, 13.87], [0.0, 0.0, 14.8], [-4.04, 2.58, 14.8], [-5.13, -6.32, 15.73], [-3.85, 1.16, 15.73], [-1.9, -9.15, 16.27], [-7.07, 4.0, 16.27], [-6.13, -5.16, 17.2], [-2.1, -7.73, 17.2], [-3.46, -8.16, 18.12], [-5.51, 3.0, 18.12], [-4.32, 0.42, 18.67], [-4.66, -5.58, 18.67], [-4.04, 2.58, 19.59], [0.0, 0.0, 19.59], [-5.84, 1.41, 20.55], [-3.1, -6.6, 20.48], [-5.86, -6.57, 21.12], [-2.92, 1.26, 20.83], [-6.82, 2.59, 22.04], [-2.8, 0.01, 21.95], [-7.5, -5.6, 22.86], [-1.42, 0.34, 22.9], [-3.83, -7.85, 23.06], [-5.43, 2.25, 23.6], [-5.58, 0.19, 24.29], [-4.79, -7.71, 24.44], [-3.66, -6.49, 25.05], [-3.74, 1.03, 25.24], [-4.63, -4.05, 6.66], [-1.94, -6.25, 6.66], [-6.13, -5.15, 7.75], [-2.09, -7.73, 7.5], [-5.9, -2.87, 8.46], [-0.69, -7.44, 8.48], [-7.59, -4.73, 9.12], [-7.07, -0.42, 9.12], [-7.33, -2.58, 9.96], [-3.29, -5.16, 10.02], [-1.09, -8.91, 10.95], [-5.48, -1.4, 10.94], [-8.34, -1.42, 11.48], [-6.32, -3.74, 11.48], [-4.49, -2.58, 12.4], [-6.13, -5.16, 12.4], [-1.82, -5.58, 13.33], [-4.77, -4.73, 13.33], [-5.96, -2.15, 13.87], [-8.7, -3.0, 13.87], [-3.29, -5.16, 14.8], [-7.33, -2.58, 14.8], [-7.52, -1.16, 15.73], [-7.14, -4.0, 15.73], [-4.3, -4.0, 16.27], [-2.29, -6.32, 16.27], [-8.53, 0.0, 17.2], [-4.49, -2.58, 17.2], [-5.86, -3.0, 18.12], [-0.73, -7.31, 18.12], [-7.61, -4.73, 18.67], [-7.05, -0.42, 18.67], [-7.33, -2.58, 19.59], [-3.29, -5.16, 19.59], [-1.05, -8.89, 20.52], [-5.48, -1.45, 20.47], [-8.31, -1.39, 21.08], [-6.35, -3.81, 20.99], [-2.08, -7.7, 21.95], [-6.11, -5.13, 21.99], [-1.92, -5.56, 22.83], [-4.77, -4.54, 22.93], [-6.23, -2.06, 23.16], [-8.74, -2.81, 23.52], [-8.87, -4.83, 24.28], [-7.31, -2.37, 24.42], [-5.48, -1.49, 25.41], [-7.12, -3.9, 25.11], [-5.97, -2.78, 43.72], [-3.74, -8.21, 43.72], [-4.54, -0.25, 43.51], [-3.88, -6.12, 42.79], [-2.93, 0.55, 42.71], [-4.59, -2.05, 42.7], [-2.73, -1.41, 42.19], [-2.05, -9.37, 41.77], [-4.19, -3.83, 41.77], [-3.6, 1.12, 40.95], [-5.39, -1.68, 40.95], [-2.88, -6.75, 40.78], [-5.64, 0.45, 40.07], [-5.18, -3.46, 40.08], [-2.79, -8.63, 40.08], [-1.06, -7.91, 39.39], [-3.55, -2.9, 39.09], [-1.72, -0.03, 39.09], [-6.01, -2.74, 38.41], [-3.79, -8.18, 38.4], [-4.46, -0.3, 38.12], [-4.0, -6.04, 37.43], [-2.73, 0.4, 37.43], [-4.37, -2.17, 37.43], [-2.64, -1.46, 36.74], [-1.99, -9.34, 36.45], [-4.21, -3.91, 36.46], [-3.55, 1.13, 35.76], [-5.36, -1.73, 35.76], [-2.89, -6.75, 35.48], [-5.57, 0.4, 34.79], [-5.2, -3.46, 34.79], [-2.8, -8.62, 34.79], [-1.08, -7.91, 34.09], [-3.55, -2.89, 33.81], [-1.74, -0.04, 33.81], [-6.01, -2.74, 33.12], [-3.79, -8.18, 33.12], [-4.46, -0.3, 32.84], [-4.0, -6.04, 32.14], [-2.73, 0.4, 32.14], [-4.37, -2.17, 32.14], [-2.64, -1.46, 31.45], [-2.0, -9.32, 31.19], [-4.2, -3.9, 31.19], [-3.55, 1.12, 30.47], [-5.37, -1.72, 30.48], [-2.91, -6.72, 30.13], [-5.53, 0.4, 29.45], [-5.19, -3.45, 29.52], [-2.81, -8.63, 29.51], [-1.06, -7.91, 28.94], [-3.53, -2.92, 28.53], [-1.61, -0.03, 28.52], [-5.97, -2.78, 27.84], [-3.73, -8.22, 27.8], [-4.2, -0.39, 27.59], [-8.06, -3.48, 27.19], [-2.55, 0.39, 26.79], [-4.35, -2.24, 26.79], [-2.52, -1.48, 25.98], [-1.88, -9.31, 25.89], [-4.07, -3.95, 25.98], [-1.93, -5.35, 43.72], [-7.78, -5.63, 43.72], [-0.51, -2.82, 43.51], [-7.92, -3.54, 42.79], [-6.97, 3.13, 42.71], [-0.55, -4.63, 42.7], [-6.77, 1.17, 42.19], [-6.08, -6.8, 41.77], [-8.23, -1.25, 41.77], [-7.64, 3.7, 40.95], [-1.36, -4.25, 40.95], [-6.92, -4.17, 40.78], [-1.6, -2.13, 40.07], [-1.15, -6.04, 40.08], [-6.83, -6.05, 40.08], [-5.1, -5.34, 39.39], [-7.59, -0.32, 39.09], [-5.76, 2.54, 39.09], [-1.98, -5.32, 38.41], [-7.83, -5.6, 38.4], [-0.42, -2.88, 38.12], [-8.04, -3.46, 37.43], [-6.76, 2.98, 37.43], [-8.41, 0.41, 37.43], [-6.68, 1.12, 36.74], [-6.02, -6.76, 36.45], [-8.24, -1.33, 36.46], [-7.58, 3.7, 35.76], [-1.32, -4.31, 35.76], [-6.93, -4.17, 35.48], [-1.53, -2.17, 34.79], [-1.16, -6.04, 34.79], [-6.84, -6.04, 34.79], [-5.11, -5.33, 34.09], [-7.59, -0.31, 33.81], [-5.78, 2.54, 33.81], [-1.98, -5.32, 33.12], [-7.83, -5.6, 33.12], [-0.42, -2.88, 32.84], [-8.04, -3.46, 32.14], [-6.76, 2.98, 32.14], [-8.41, 0.41, 32.14], [-6.68, 1.12, 31.45], [-6.03, -6.77, 31.18], [-8.25, -1.32, 31.17], [-7.59, 3.7, 30.48], [-1.31, -4.31, 30.44], [-6.95, -4.16, 30.17], [-1.52, -2.18, 29.46], [-1.14, -6.03, 29.49], [-6.85, -6.06, 29.51], [-5.1, -5.34, 28.96], [-7.53, -0.43, 28.48], [-5.74, 2.53, 28.51], [-1.88, -5.43, 27.72], [-7.77, -5.63, 27.81], [-8.34, 2.12, 27.61], [-4.09, -6.02, 27.16], [-6.71, 2.98, 26.76], [-8.3, 0.31, 26.79], [-6.65, 1.07, 26.0], [-5.96, -6.86, 25.91], [-8.11, -1.35, 25.74]], "largest_force_eV_per_A": 0.053}, "notes_on_the_results": {"warnings": ["In the slab of CaSb₂O₆, the elements' potentials have shifted from the bulk's by amounts that differ by 0.29 eV, and their mean places its edges.", "The joined cell has rearranged, moving an atom of O in ScVO₄ by 2.1 Å, and another search could end elsewhere.", "The crystals have begun to react or mix, and the values include that. These atoms have lost at least half of their shortest bonds to their own crystal, and are bonded to the other: 1 O of ScVO₄ (from V to Sb)."]}, "run_times": ["structure search with the learned potential PET-MAD and D3 (270 atoms): 971 s on 16 vCPUs (AMD EPYC).", "r²SCAN+rVV10 potentials and edges of a bulk crystal in our DFT code, 2 runs (9 to 12 atoms): 4 to 7 s each on 16 vCPUs (AMD EPYC).", "HSE06 band edges of a bulk crystal in our DFT code, 2 runs (9 to 12 atoms): 10 s each on 16 vCPUs (AMD EPYC).", "r²SCAN+rVV10 relaxation of a slab in our DFT code, 3 runs (126 to 270 atoms): 97 to 516 s each on 16 vCPUs (Intel Xeon).", "r²SCAN+rVV10 single point of a slab in our DFT code, 3 runs (126 to 270 atoms): 79 to 447 s each on 16 vCPUs (Intel Xeon)."]}